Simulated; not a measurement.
{"material": "P4bm Ba₂TiSi₂O₈(100) on R-3c Ga₂O₃(0001)", "family": "junctions of semiconductors and insulators", "design": {"substrate": "Ga2O3 R-3c", "film": "Ba2TiSi2O8", "fit": 1}, "method": "One abrupt interface between two stoichiometric slabs in vacuum, at 0 K, with the film strained to the substrate. Indices are on the axes of each space group's standard setting. Each crystal was relaxed beforehand in r²SCAN+rVV10 in VASP. The learned potential PET-MAD ranked its faces and endings, and with D3 chose the arrangement, and but for magnetic metals and some other magnets set the film's thinning and inner displacements and each slab's far face, which DFT holds as they are. r²SCAN+rVV10 in our DFT code (PAW, 480 eV, dipole correction) relaxed up to 6 Å on each side of the interface, and the same atoms of each slab alone, for up to three pairs of endings. The values are those of the pair with the highest work of separation less the cost of its two cuts, which is the potential's less what the bare slabs gain in DFT. Band edges are those of the unstrained bulk crystals in HSE06, plus any spin–orbit shift from r²SCAN in VASP, lined up by the atoms' potentials in each slab's middle, and followed to the interface along any field there.", "check_against_measurements": {"summary": "The valence offsets were compared with published measurements on 103 pairs, whatever face was measured, and the conduction offsets on 40, many of them derived from measured gaps. They were 0.91 and 0.93 eV off (root mean square). Half of the valence offsets were within 0.38 eV, but 19 missed by over 1 eV, and the worst by 3.9 eV. Sorted afterwards, those with a face that is said to be made neutral by a partly filled plane, or with a warning of a field, did no better than predicting no change, and those with a gap of over 6 eV were about 1.2 eV off. The work and the dipole are unchecked. About a fifth of the library was added after this comparison: most of its magnets, ordered alloys and semimetals, every crystal of over 24 atoms, and those with Pr, Nd or a noble gas.", "properties": {"valence offset": {"bar": "missed, with a mean error in a change of 0.92 eV, against a bar of 0.35 and 1.76 for predicting no change", "least_change_taken_as_resolved": "0.95 eV"}, "conduction offset": {"bar": "missed, with a mean error in a change of 0.70 eV, against a bar of 0.35 and 1.42 for predicting no change", "least_change_taken_as_resolved": "0.95 eV"}}}, "known_limit": "Our DFT code often warns that a k-mesh, which is shifted off Γ, lacks the crystal's symmetry. For 107 bulk crystals with that warning, the HSE06 gaps were within 0.1 eV of VASP's. Its effect on the slabs is untested.", "warnings": ["Only those faces of Ba₂TiSi₂O₈ that have small cells were tried, so it may have one of lower energy.", "Nothing tests how far the two crystals would react in time, or whether this interface could be grown. Other faces, endings or oxygen contents can give very different values."], "substrate": {"formula": "Ga2O3", "space_group": "R-3c", "lattice_lengths_A": [4.985, 4.985, 13.421], "face": "(0001)", "cells_in_the_ending": 1, "outer_planes_before_relaxing": "Ga, O₃ at 0.8 Å, Ga at 1.6 Å, Ga at 2.2 Å", "on_the_relaxed_bare_face": "each element's outermost atom lies at a depth of 0.0 Å for Ga and 0.1 Å for O", "hse06_gap_eV": 4.63, "r2scan_rvv10_gap_without_spin_orbit_coupling_eV": 3.53, "spin_orbit_coupling_included": true, "bare_ionisation_energy_eV": 7.95, "bare_electron_affinity_eV": 3.32}, "film": {"formula": "Ba2TiSi2O8", "space_group": "P4bm", "lattice_lengths_A": [8.534, 8.534, 5.156], "face": "(100)", "cells_in_the_ending": 1, "outer_planes_before_relaxing": "O, Ba at 1.0 Å, SiO at 1.4 Å, O at 1.8 Å", "on_the_relaxed_bare_face": "each element's outermost atom lies at a depth of 0.0 Å for O, 0.7 Å for Ba, 1.2 Å for Si and 2.6 Å for Ti", "note": "The lattice lengths are the unstrained crystal's, and the bare levels the strained film's.", "hse06_gap_eV": 5.86, "r2scan_rvv10_gap_without_spin_orbit_coupling_eV": 4.41, "spin_orbit_coupling_included": true, "bare_ionisation_energy_eV": 7.56, "bare_electron_affinity_eV": 1.69}, "fit": "1 cell of Ba₂TiSi₂O₈(100) on 2 of Ga₂O₃(0001), with [001] along [1-210], in 43.1 Å² and 145 atoms; the film is strained by +1.2% and −3.3% in the plane and +0.6% along its normal", "values": {"valence_offset_eV": -0.35, "conduction_offset_eV": 0.88, "work_of_separation_J_per_m2": 1.22, "shortest_distance_across_A": 1.83, "interface_dipole_eV": -0.74, "alignment": "straddling (type I), with the lower conduction edge in Ga₂O₃ and the higher valence edge in Ga₂O₃"}, "standard_errors": {}, "definitions": {"valence_offset_eV": "The film's valence edge less the substrate's.", "conduction_offset_eV": "The film's conduction edge less the substrate's.", "work_of_separation_J_per_m2": "The energy to part the interface into two relaxed slabs, with the film still strained.", "shortest_distance_across_A": "The shortest distance between an atom of the substrate and one of the film.", "interface_dipole_eV": "How far joining raises the film's levels against the substrate's, from where a common vacuum level puts them."}, "search": ["the learned potential PET-MAD, with D3's dispersion, relaxed 32 placings, and has a work of separation of 1.23 J/m² for this one", "Ga₂O₃ ends, before relaxing and in one cell of its face, in Ga, O₃ at 0.8 Å, Ga at 1.6 Å, Ga at 2.2 Å", "Ba₂TiSi₂O₈ ends, before relaxing and in one cell of its face, in O, Ba at 1.0 Å, SiO at 1.4 Å, O at 1.8 Å"], "other_endings": [], "bonding": "shortest distance across 1.83 Å (O–Ga, the film's atom first); contacts within 1.17 times their covalent radii and 0.7 Å of both atoms' shortest: O–Ga 2.3 per nm² at 1.83 Å, Ba–O 7.0 per nm² at 2.92–3.06 Å", "structure": {"cell_A": [[4.985, 0.0, 0.0], [0.0, 8.635, 0.0], [0.0, 0.0, 53.76]], "symbols": "Ga O O O Ga Ga O O O Ga Ga O O O Ga Ga O O O Ga Ga O O O Ga Ga O O O Ga Ga O O O Ga Ga O O O Ga Ga O O O Ga Ga O O O Ga Ga O O O Ga Ga O O O Ga Ga O O O Ga Ga O O O Ga Ga O O O Ga Ga O O O Ga O Ba Si O O Ti O O O O Si Ba O O Ba Si O O Ti O O O O Si Ba O O Ba Si O O Ti O O O O Si Ba O O Ba Si O O Ti O O O O Si Ba O O Ba Si O O Ti O O O O Si Ba O", "substrate_atoms": 80, "positions_from_the_learned_potential_A": [[4.99, 2.88, 6.95], [1.77, 2.94, 7.08], [4.05, 4.38, 7.09], [4.15, 1.32, 7.09], [2.49, 1.44, 7.97], [2.49, 4.32, 8.33], [3.26, 2.78, 9.32], [0.95, 1.43, 9.33], [3.27, 0.11, 9.32], [4.98, 2.88, 10.18], [2.49, 1.44, 10.74], [4.23, 1.57, 11.57], [1.51, 2.88, 11.57], [4.23, 4.19, 11.57], [2.49, 4.32, 12.4], [4.99, 2.88, 12.99], [0.76, 1.31, 13.81], [0.98, 4.32, 13.81], [3.25, 3.01, 13.81], [2.49, 1.44, 14.64], [2.49, 4.32, 15.22], [1.74, 0.13, 16.05], [4.01, 1.44, 16.05], [1.74, 2.75, 16.05], [4.99, 2.88, 16.87], [2.49, 1.44, 17.46], [0.77, 4.19, 18.28], [3.48, 2.88, 18.28], [0.75, 1.56, 18.29], [2.5, 4.31, 19.1], [0.0, 2.88, 19.69], [1.74, 2.97, 20.5], [4.02, 4.32, 20.51], [4.21, 1.31, 20.55], [2.48, 1.45, 21.5], [2.51, 4.28, 21.87], [3.21, 2.77, 22.78], [0.95, 1.4, 22.78], [3.32, 0.1, 22.89], [4.99, 2.94, 23.17], [2.49, 7.2, 6.95], [4.26, 7.26, 7.08], [1.55, 0.06, 7.09], [1.66, 5.63, 7.09], [4.98, 5.76, 7.97], [4.98, 0.0, 8.33], [0.77, 7.09, 9.32], [3.44, 5.75, 9.33], [0.78, 4.42, 9.32], [2.49, 7.2, 10.18], [4.99, 5.76, 10.74], [1.74, 5.89, 11.57], [4.01, 7.2, 11.57], [1.74, 8.51, 11.57], [4.99, 8.64, 12.4], [2.49, 7.2, 12.99], [3.25, 5.63, 13.81], [3.47, 8.64, 13.81], [0.76, 7.33, 13.81], [4.99, 5.76, 14.64], [4.99, 8.64, 15.22], [4.23, 4.45, 16.05], [1.51, 5.76, 16.05], [4.23, 7.07, 16.05], [2.49, 7.2, 16.87], [4.99, 5.76, 17.46], [3.26, 8.5, 18.29], [0.97, 7.21, 18.29], [3.24, 5.89, 18.28], [4.98, 0.01, 19.13], [2.49, 7.2, 19.65], [4.19, 7.31, 20.59], [1.56, 8.63, 20.57], [1.73, 5.68, 20.54], [0.01, 5.74, 21.52], [4.98, 0.03, 21.92], [0.73, 7.16, 22.79], [3.45, 5.65, 22.77], [0.84, 4.44, 22.68], [2.51, 7.14, 22.73], [0.11, 1.83, 46.81], [2.15, 3.09, 46.1], [4.61, 0.95, 45.57], [3.03, 0.94, 45.36], [0.21, 8.07, 45.26], [4.77, 6.56, 44.22], [3.12, 6.52, 43.98], [0.25, 1.91, 44.24], [0.33, 4.65, 44.19], [3.1, 3.3, 43.48], [4.69, 3.27, 43.46], [2.26, 0.71, 42.95], [0.43, 7.21, 42.58], [0.31, 3.12, 41.94], [2.25, 5.03, 41.65], [4.75, 7.72, 41.17], [3.18, 7.69, 41.13], [0.44, 0.51, 40.79], [4.91, 2.3, 40.13], [3.21, 2.3, 40.13], [0.39, 6.62, 40.13], [0.45, 4.1, 39.47], [3.19, 5.54, 39.06], [4.78, 5.52, 39.03], [2.22, 8.13, 38.64], [0.45, 1.64, 38.35], [0.45, 5.96, 37.62], [2.22, 3.81, 37.32], [4.78, 1.2, 36.93], [3.19, 1.22, 36.91], [0.45, 8.41, 36.5], [4.91, 6.62, 35.84], [3.21, 6.62, 35.84], [0.39, 2.3, 35.83], [0.44, 4.83, 35.18], [3.19, 3.38, 34.76], [4.77, 3.4, 34.74], [2.22, 0.8, 34.35], [0.45, 7.28, 34.06], [0.45, 2.96, 33.32], [2.22, 5.11, 33.03], [4.78, 7.72, 32.64], [3.19, 7.7, 32.62], [0.44, 0.51, 32.2], [4.91, 2.3, 31.54], [3.21, 2.3, 31.54], [0.39, 6.62, 31.55], [0.45, 4.1, 30.88], [3.18, 5.54, 30.54], [4.76, 5.52, 30.49], [2.25, 8.19, 30.01], [0.34, 1.5, 29.74], [0.43, 6.05, 29.09], [2.27, 3.82, 28.76], [4.7, 1.34, 28.23], [3.11, 1.28, 28.22], [0.35, 8.62, 27.48], [4.78, 6.72, 27.45], [3.12, 6.78, 27.69], [0.2, 2.76, 27.5], [0.18, 5.2, 26.43], [2.98, 3.61, 26.3], [4.56, 3.7, 26.23], [2.31, 1.38, 25.3], [0.13, 2.8, 25.0]], "relaxed_positions_A": [[4.99, 2.88, 6.95], [1.77, 2.94, 7.08], [4.05, 4.38, 7.09], [4.15, 1.32, 7.09], [2.49, 1.44, 7.97], [2.49, 4.32, 8.33], [3.26, 2.78, 9.32], [0.95, 1.43, 9.33], [3.27, 0.11, 9.32], [4.98, 2.88, 10.18], [2.49, 1.44, 10.74], [4.23, 1.57, 11.57], [1.51, 2.88, 11.57], [4.23, 4.19, 11.57], [2.49, 4.32, 12.4], [4.99, 2.88, 12.99], [0.76, 1.31, 13.81], [0.98, 4.32, 13.81], [3.25, 3.01, 13.81], [2.49, 1.44, 14.64], [2.49, 4.32, 15.22], [1.74, 0.13, 16.05], [4.01, 1.44, 16.05], [1.74, 2.75, 16.05], [4.99, 2.88, 16.87], [2.49, 1.44, 17.46], [0.76, 4.19, 18.28], [3.48, 2.88, 18.27], [0.76, 1.56, 18.29], [2.5, 4.31, 19.1], [-0.0, 2.87, 19.69], [1.74, 2.97, 20.49], [4.01, 4.32, 20.5], [4.21, 1.31, 20.54], [2.48, 1.45, 21.5], [2.5, 4.28, 21.86], [3.21, 2.78, 22.76], [0.94, 1.4, 22.76], [3.31, 0.1, 22.87], [4.98, 2.94, 23.16], [2.49, 7.2, 6.95], [4.26, 7.26, 7.08], [1.55, 0.06, 7.09], [1.66, 5.63, 7.09], [4.98, 5.76, 7.97], [4.98, 0.0, 8.33], [0.77, 7.09, 9.32], [3.44, 5.75, 9.33], [0.78, 4.42, 9.32], [2.49, 7.2, 10.18], [4.99, 5.76, 10.74], [1.74, 5.89, 11.57], [4.01, 7.2, 11.57], [1.74, 8.51, 11.57], [4.99, 8.64, 12.4], [2.49, 7.2, 12.99], [3.25, 5.63, 13.81], [3.47, 8.64, 13.81], [0.76, 7.33, 13.81], [4.99, 5.76, 14.64], [4.99, 8.64, 15.22], [4.23, 4.45, 16.05], [1.51, 5.76, 16.05], [4.23, 7.07, 16.05], [2.49, 7.2, 16.87], [4.99, 5.76, 17.46], [3.25, 8.5, 18.29], [0.96, 7.21, 18.29], [3.24, 5.88, 18.27], [4.98, 0.01, 19.13], [2.49, 7.2, 19.64], [4.19, 7.3, 20.58], [1.56, 8.62, 20.56], [1.72, 5.68, 20.53], [0.0, 5.74, 21.51], [4.98, 0.03, 21.91], [0.72, 7.15, 22.79], [3.44, 5.65, 22.76], [0.84, 4.44, 22.67], [2.49, 7.14, 22.72], [0.11, 1.83, 46.79], [2.15, 3.09, 46.08], [4.61, 0.95, 45.55], [3.03, 0.94, 45.34], [0.22, 8.07, 45.24], [4.77, 6.57, 44.2], [3.12, 6.52, 43.96], [0.25, 1.91, 44.22], [0.33, 4.65, 44.17], [3.1, 3.3, 43.45], [4.7, 3.28, 43.44], [2.26, 0.71, 42.93], [0.43, 7.21, 42.56], [0.32, 3.12, 41.92], [2.25, 5.03, 41.63], [4.76, 7.72, 41.15], [3.18, 7.69, 41.11], [0.44, 0.51, 40.76], [4.91, 2.3, 40.1], [3.21, 2.31, 40.1], [0.39, 6.62, 40.11], [0.45, 4.1, 39.44], [3.19, 5.54, 39.03], [4.78, 5.52, 39.01], [2.23, 8.13, 38.62], [0.45, 1.64, 38.32], [0.45, 5.96, 37.59], [2.23, 3.81, 37.3], [4.78, 1.2, 36.91], [3.19, 1.22, 36.88], [0.45, 8.41, 36.47], [4.91, 6.62, 35.81], [3.21, 6.62, 35.82], [0.39, 2.3, 35.81], [0.44, 4.83, 35.15], [3.19, 3.38, 34.74], [4.78, 3.4, 34.72], [2.22, 0.8, 34.33], [0.45, 7.28, 34.03], [0.45, 2.96, 33.3], [2.22, 5.11, 33.0], [4.78, 7.72, 32.62], [3.19, 7.7, 32.59], [0.44, 0.51, 32.18], [4.91, 2.3, 31.52], [3.21, 2.31, 31.52], [0.39, 6.62, 31.52], [0.45, 4.1, 30.86], [3.18, 5.55, 30.51], [4.76, 5.53, 30.47], [2.25, 8.2, 30.01], [0.34, 1.49, 29.71], [0.44, 6.05, 29.06], [2.27, 3.82, 28.75], [4.7, 1.34, 28.2], [3.11, 1.28, 28.18], [0.35, 8.63, 27.45], [4.8, 6.73, 27.43], [3.14, 6.77, 27.68], [0.2, 2.76, 27.47], [0.2, 5.21, 26.4], [2.99, 3.63, 26.27], [4.57, 3.71, 26.21], [2.32, 1.38, 25.33], [0.14, 2.79, 24.98]], "largest_force_eV_per_A": 0.076}, "notes_on_the_results": {"warnings": ["In the slab of Ba₂TiSi₂O₈, the elements' potentials have shifted from the bulk's by amounts that differ by 0.29 eV, and their mean places its edges."]}, "run_times": ["structure search with the learned potential PET-MAD and D3 (145 atoms): 352 s on 16 vCPUs (Intel Xeon).", "r²SCAN+rVV10 potentials and edges of a bulk crystal in our DFT code, 2 runs (10 to 26 atoms): 5 to 10 s each on 16 vCPUs (AMD EPYC).", "HSE06 band edges of a bulk crystal in our DFT code (10 atoms): 7 s on 16 vCPUs (AMD EPYC).", "HSE06 band edges of a bulk crystal in our DFT code (26 atoms): 10 s on 60 vCPUs (AMD EPYC).", "r²SCAN+rVV10 relaxation of a slab in our DFT code, 3 runs (65 to 145 atoms): 67 to 444 s each on 16 vCPUs (Intel Xeon).", "r²SCAN+rVV10 single point of a slab in our DFT code, 3 runs (65 to 145 atoms): 41 to 173 s each on 16 vCPUs (AMD EPYC, Intel Xeon)."]}